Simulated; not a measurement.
{"series": "Single impacts of Ar at 50 eV on Si(100)-(2×1), with one Cl on each dimer atom, aimed at point 2 of an evenly scattered sequence", "what_changes": "the angle from the normal", "about": "These values are gathered from the members' own records, and the series may have further members that aren't given here. A pair of members is compared in the methods that have both. The methods disagree on it if two put it in opposite orders, each by more than any stated margin, and it's otherwise too close to tell if one is within that margin. Signs are counted likewise. A percentage is null where the mean size is within the margin. Agreement between methods doesn't show that they're right.", "quantities": [{"quantity": "the share of its energy that the projectile takes away, in %", "methods_and_checks": ["Each value is from one trajectory of a neutral atom into a slab at rest, by Born–Oppenheimer dynamics in VASP in the functional that is named. It hasn't been checked against measurements. The periodic cells are small, which can change what leaves and the damage. Such cells were tested against much larger ones with Ar, on a learned potential. Where either cell lost an atom off its top, both lost as many in about 70%. The counts of broken bonds differed by 28% of their mean. Bonds are judged by distance."], "members": [{"member": "0°", "note": "In r²SCAN: The Ar is reflected, and keeps 2.02 eV (4.0% of its energy). Nothing else leaves within 406 fs. Once relaxed, atoms of the slab that have moved by over 1 Å: 2 Cl (the deepest began 1.9 Å above the host's top). The furthest move is 8.54 Å. Bonds between its remaining atoms that are broken: 2 Si–Cl and 1 Si–Si. New ones: 3 Si–Cl (2.13 to 2.28 Å).", "r²SCAN": 4.0}, {"member": "30°", "note": "In r²SCAN: The Ar is reflected, and keeps 2.14 eV (4.3% of its energy). Nothing else leaves within 502 fs. Its own record lists a doubt.", "r²SCAN": 4.3}, {"member": "55°", "note": "In r²SCAN: The Ar is reflected, and keeps 7.57 eV (15.1% of its energy). Nothing else leaves within 427 fs. Once relaxed, atoms of the slab that have moved by over 1 Å: 3 Si and 3 Cl (the deepest began 2.7 Å beneath the host's top). The furthest move is 9.24 Å. Bonds between its remaining atoms that are broken: 3 Si–Si and 1 Si–Cl. New ones: 2 Si–Si and 2 Si–Cl (2.25 to 2.50 Å).", "r²SCAN": 15.1}, {"member": "75°", "note": "In r²SCAN: The Ar is reflected, and keeps 44.44 eV (88.9% of its energy). Nothing else leaves within 567 fs. No bond is left broken or new.", "r²SCAN": 88.9}]}, {"quantity": "the projectile's greatest depth beneath the host's highest atom, in Å", "methods_and_checks": ["Each value is from one trajectory of a neutral atom into a slab at rest, by Born–Oppenheimer dynamics in VASP in the functional that is named. It hasn't been checked against measurements."], "members": [{"member": "0°", "r²SCAN": -1.24}, {"member": "30°", "note": "Its own record lists a doubt.", "r²SCAN": -0.99}, {"member": "55°", "r²SCAN": -2.76}, {"member": "75°", "r²SCAN": -3.66}]}, {"quantity": "the greatest kinetic energy of any of the slab's atoms, in eV", "methods_and_checks": ["Each value is from one trajectory of a neutral atom into a slab at rest, by Born–Oppenheimer dynamics in VASP in the functional that is named. It hasn't been checked against measurements."], "members": [{"member": "0°", "r²SCAN": 33.32}, {"member": "30°", "note": "Its own record lists a doubt.", "r²SCAN": 19.43}, {"member": "55°", "r²SCAN": 35.24}, {"member": "75°", "r²SCAN": 3.07}]}, {"quantity": "the potential energy at the step with the greatest force on the projectile, in eV", "methods_and_checks": ["Single points in VASP on structures from one r²SCAN trajectory for each member, counted from the slab at rest and the projectile far away. All the methods share those structures, and what an impact leaves is partly chance, so their agreement doesn't make a jump between members a trend. No such energy has been checked against a measurement."], "members": [{"member": "0°", "r²SCAN": 22.86, "r²SCAN+rVV10": 22.71, "PBEsol": 21.72, "RPBE": 22.85}, {"member": "30°", "note": "Its own record lists a doubt.", "r²SCAN": 12.44, "r²SCAN+rVV10": 12.32, "PBEsol": 11.63, "RPBE": 12.49}, {"member": "55°", "r²SCAN": 21.65, "r²SCAN+rVV10": 21.47, "PBEsol": 20.41, "RPBE": 21.77}, {"member": "75°", "r²SCAN": 6.33, "r²SCAN+rVV10": 6.23, "PBEsol": 5.8, "RPBE": 6.52}], "agreement": {"margin": 0.2, "all methods": {"on_each_member's_sign": {"agree": 4, "disagree": 0}, "on_each_pair's_order": {"agree": 6, "disagree": 0}}, "r²SCAN+rVV10 against r²SCAN": {"on_each_member's_sign": {"agree": 4, "disagree": 0}, "on_each_pair's_order": {"agree": 6, "disagree": 0}, "mean_difference": -0.137, "mean_absolute_difference_as_percent_of_the_mean_size": 0.9, "mean_absolute_difference_in_changes_between_members_as_percent_of_their_mean_size": 0.5}, "PBEsol against r²SCAN": {"on_each_member's_sign": {"agree": 4, "disagree": 0}, "on_each_pair's_order": {"agree": 6, "disagree": 0}, "mean_difference": -0.93, "mean_absolute_difference_as_percent_of_the_mean_size": 5.9, "mean_absolute_difference_in_changes_between_members_as_percent_of_their_mean_size": 4.2}, "RPBE against r²SCAN": {"on_each_member's_sign": {"agree": 4, "disagree": 0}, "on_each_pair's_order": {"agree": 6, "disagree": 0}, "mean_difference": 0.0875, "mean_absolute_difference_as_percent_of_the_mean_size": 0.6, "mean_absolute_difference_in_changes_between_members_as_percent_of_their_mean_size": 1.1}}}, {"quantity": "the lasting energy of the relaxed slab and of all that left it, in eV", "methods_and_checks": ["Single points in VASP on structures from one r²SCAN trajectory for each member, counted from the slab at rest and the projectile far away. All the methods share those structures, and what an impact leaves is partly chance, so their agreement doesn't make a jump between members a trend. No such energy has been checked against a measurement. The periodic cells are small, which can change what leaves and the damage. Such cells were tested against much larger ones with Ar, on a learned potential. Where either cell lost an atom off its top, both lost as many in about 70%. The counts of broken bonds differed by 28% of their mean. Bonds are judged by distance."], "members": [{"member": "0°", "note": "One k-point couples the damage to its periodic images, so each method's value includes +0.28 eV, by which a shifted 2×2 mesh changes r²SCAN's on the same structures.", "r²SCAN": 6.78, "r²SCAN+rVV10": 6.62, "PBEsol": 5.66, "RPBE": 6.75}, {"member": "30°", "note": "It's left out, since recoils collided across the periodic cell's side. Its own record lists a doubt."}, {"member": "55°", "note": "One k-point couples the damage to its periodic images, so each method's value includes +0.27 eV, by which a shifted 2×2 mesh changes r²SCAN's on the same structures.", "r²SCAN": 5.24, "r²SCAN+rVV10": 5.2, "PBEsol": 4.58, "RPBE": 4.98}, {"member": "75°", "note": "No bond is left broken or new."}], "agreement": {"margin": 0.3, "all methods": {"on_each_member's_sign": {"agree": 2, "disagree": 0}, "on_each_pair's_order": {"agree": 1, "disagree": 0}}, "r²SCAN+rVV10 against r²SCAN": {"on_each_member's_sign": {"agree": 2, "disagree": 0}, "on_each_pair's_order": {"agree": 1, "disagree": 0}, "mean_difference": -0.1, "mean_absolute_difference_as_percent_of_the_mean_size": 1.7, "mean_absolute_difference_in_changes_between_members_as_percent_of_their_mean_size": 7.8}, "PBEsol against r²SCAN": {"on_each_member's_sign": {"agree": 2, "disagree": 0}, "on_each_pair's_order": {"agree": 1, "disagree": 0}, "mean_difference": -0.89, "mean_absolute_difference_as_percent_of_the_mean_size": 14.8, "mean_absolute_difference_in_changes_between_members_as_percent_of_their_mean_size": 29.9}, "RPBE against r²SCAN": {"on_each_member's_sign": {"agree": 2, "disagree": 0}, "on_each_pair's_order": {"agree": 1, "disagree": 0}, "mean_difference": -0.145, "mean_absolute_difference_as_percent_of_the_mean_size": 2.4, "mean_absolute_difference_in_changes_between_members_as_percent_of_their_mean_size": 14.9}}}]}